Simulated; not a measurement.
{"formula": "Rb2PbSi2O7", "space_group": "C2/c", "property": "orbital make-up of the electronic states", "method": {"name": "r²SCAN, with Löwdin's projections of the states", "program": "our DFT code", "known_error": "In our tests on 61 crystals, our DFT code and VASP agreed within 0.05 eV on a centre and 1 point on a share nine times in ten, but another choice of orbitals often changes a share by 10 to 60% of itself, and typically moves a centre by 0.1 eV, or by 0.3 for an early metal's d and 0.7 for a metal's p."}, "notes": ["Our DFT code projects the states on free atoms' orbitals, made orthogonal by Löwdin's method, and our own script averages over energy, so counts and shares are approximate.", "A shell's centre is the mean energy of the middle 80% of its filled states, over all its element's atoms, and its marks are the means around their 10% and 90% points. Its count includes its share of the bonds, so a formally empty shell has one too.", "What a shell has below the lowest energy that is counted, as in the 2s bands of N, O and F, is left out, so its count can be short.", "Energies are from the valence-band top, and states are counted down to −12 eV, or −17 for Rb 4p and Pb 6s. A shell may have gaps between its marks, so its centre is a mean and needn't be a level. Weight in a distant band can pull a mark far out, and the centre too.", "The shares of the highest filled and the lowest empty state are means over any states that are degenerate with them. Those within 0.3 eV can differ, since a flatter band nearby can outweigh that state.", "The rest of the states lies in shells that aren't named, such as most elements' outer s, or in no orbital, as between the atoms. Most metals' empty p shells aren't projected on, so their neighbours' counts and shares take in part of that weight.", "These states are calculated without spin–orbit coupling, which would split Pb 6p and Rb 4p.", "The remaining notes are on the crystal's structure and ground state.", "The gap in r²SCAN is typically 20 to 30% too narrow, by our tests."], "structure": {"cell": {"a": 9.806, "b": 5.598, "c": 13.123, "beta": 105.83}, "sites": [["Rb", "8f", 0.153, 0.2104, 0.6788], ["Pb", "4c", 0.25, 0.25, 0], ["Si", "8f", 0.0331, 0.2764, 0.3748], ["O", "4e", 0, 0.1851, 0.25], ["O", "8f", 0.1131, 0.4663, 0.8782], ["O", "8f", 0.1254, 0.0703, 0.4462], ["O", "8f", 0.1243, 0.3129, 0.1083]], "relaxed_in": "r²SCAN", "starting_structure": "a guess, made by putting other elements into another crystal's structure, and relaxing or resizing it with learned potentials"}, "values": {"filled_shells": {"Rb 4p": {"electrons_per_atom": 6.0, "centre_eV": -8.54, "lower_mark_eV": -8.8, "upper_mark_eV": -8.0}, "Pb 6s": {"electrons_per_atom": 0.8, "centre_eV": -7.59, "lower_mark_eV": -8.5, "upper_mark_eV": -4.4}, "Pb 6p": {"electrons_per_atom": 0.9, "centre_eV": -4.13, "lower_mark_eV": -6.2, "upper_mark_eV": -1.9}, "Si 3p": {"electrons_per_atom": 0.9, "centre_eV": -3.79, "lower_mark_eV": -7.1, "upper_mark_eV": -1.6}, "O 2p": {"electrons_per_atom": 5.1, "centre_eV": -2.05, "lower_mark_eV": -5.6, "upper_mark_eV": -0.4}}, "shares_within_0.3_eV_of_the_valence_band_top_percent": {"O 2p": 98, "the rest": 2}, "shares_within_0.3_eV_of_the_conduction_band_bottom_percent": {"Pb 6s": 37, "O 2p": 35, "Si 3p": 1, "the rest": 27}, "shares_of_the_highest_filled_state_percent": {"O 2p": 99, "the rest": 1}, "shares_of_the_lowest_empty_state_percent": {"Pb 6s": 34, "O 2p": 32, "the rest": 34}}, "ground_state": {"method": "r²SCAN", "program": "our DFT code", "energy_above_hull_meV_per_atom": 9, "magnetic_order": "none"}, "notes_on_the_results": {"notes": ["The highest energy at which Rb 4p holds most of the states is −8.20 eV, with no empty range between that and the next filled states."]}, "run_times": {"this_property": ["Our DFT code, r²SCAN single point with density of states (24 atoms, 6×6×6 k-mesh, 12×12×12 k-mesh for the density of states): 96 s on 16 vCPUs (AMD EPYC)."]}}